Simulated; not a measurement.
{"formula": "Y4IrInGe4", "space_group": "C2/m", "property": "Bader charges", "method": {"name": "r²SCAN, with Bader's analysis of the density", "program": "our DFT code", "known_error": "In our tests on over 100 crystals, our DFT code's and VASP's mean charges of an element differed by 0.01 e in the median, and by about 0.3 e at most, in perchlorates, where our DFT code's match a calculation with all the electrons."}, "notes": ["Sites are numbered by element in the order of the structure's list, and are given only where an element's atoms differ by 0.05 e or more.", "A Bader charge is not an oxidation state: in a salt it's usually smaller, and in an alloy it also counts how the atoms share the space.", "Our own script averages the atoms' charges, and gives any maximum of the density on a bond between two like atoms of a non-metal or metalloid to those atoms.", "Electrons between the atoms, as in an electride, count as an atom's unless the density has a maximum there.", "The values leave out spin–orbit coupling."], "structure": {"cell": {"a": 20.257, "b": 4.258, "c": 10.3, "beta": 104.82}, "sites": [["Y", "4i", 0.2784, 0, 0.1569], ["Y", "4i", 0.3719, 0, 0.5064], ["Y", "4i", 0.3725, 0, 0.8592], ["Y", "4i", 0.4576, 0, 0.2254], ["Ir", "4i", 0.241, 0, 0.607], ["In", "2a", 0, 0, 0], ["In", "2c", 0, 0, 0.5], ["Ge", "4i", 0.0623, 0, 0.2818], ["Ge", "4i", 0.1333, 0, 0.6906], ["Ge", "4i", 0.1462, 0, 0.9539], ["Ge", "4i", 0.1954, 0, 0.3514]], "relaxed_in": "r²SCAN", "starting_structure": "a guess, made by putting other elements into another crystal's structure, and relaxing or resizing it with learned potentials"}, "values": {"mean_charges_e": {"Y": 1.6, "Ir": -1.38, "In": -0.45, "Ge": -1.14}, "charges_of_unlike_sites_e": {"Y1": 1.58, "Y2": 1.64, "Y3": 1.6, "Y4": 1.58, "In1": -0.5, "In2": -0.4, "Ge1": -1.45, "Ge2": -1.12, "Ge3": -1.71, "Ge4": -0.28}, "mean_basin_volumes_Å3": {"Y": 16.3, "Ir": 24.0, "In": 27.8, "Ge": 24.4}}, "ground_state": {"method": "r²SCAN", "program": "our DFT code", "energy_above_hull_meV_per_atom": 0, "magnetic_order": "none"}, "run_times": {"this_property": ["Our DFT code, r²SCAN single point with Bader charges (20 atoms, 225 k-points): 49 s on 16 vCPUs (Intel Xeon)."]}}